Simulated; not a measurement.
{"series": "Pairs of Al on a site of Y with a defect on a site of O in bixbyite Y2O3, at the charge 0", "what_changes": "the partner", "about": "These values are gathered from the members' own records, and the series may have further members that aren't given here. A pair of members is compared in the methods that have both. The methods disagree on it if two put it in opposite orders, each by more than any stated margin, and it's otherwise too close to tell if one is within that margin. Signs are counted likewise. A percentage is null where the mean size is within the margin. Agreement between methods doesn't show that they're right.", "quantities": [{"quantity": "the relaxation volume, in Å³", "methods_and_checks": ["Plane-wave PAW DFT, from supercells' stresses, with each method on its own lattice. Against measurements, and as a share of their mean size, HSE06 missed the volumes of 12 dopants in Si, Ge, GaAs and diamond by 20% on average, the pressure shifts of 16 levels in Si, Ge, GaAs and InP by 19%, and the traceless dipoles of 6 defects in Si and diamond by 26%, with every clear sign right. Most of those levels' shifts are largely the band's own. No other host was checked, and so no oxide or nitride."], "members": [{"member": "F on a site of O", "HSE06": -10.1, "DD-r²SCAN": -10.6, "r²SCAN": -10.4}, {"member": "N on a site of O", "HSE06": -10.0, "DD-r²SCAN": -10.2, "r²SCAN": -10.3}, {"member": "a vacancy of O", "HSE06": -8.2, "DD-r²SCAN": -8.3, "r²SCAN": -8.2}], "agreement": {"margin": 0.7, "all methods": {"on_each_member's_sign": {"agree": 3, "disagree": 0}, "on_each_pair's_order": {"agree": 2, "disagree": 0, "too_close_to_tell": 1}}, "DD-r²SCAN against HSE06": {"on_each_member's_sign": {"agree": 3, "disagree": 0}, "on_each_pair's_order": {"agree": 2, "disagree": 0, "too_close_to_tell": 1}, "mean_difference": -0.267, "mean_absolute_difference_as_percent_of_the_mean_size": 2.8, "mean_absolute_difference_in_changes_between_members_as_percent_of_their_mean_size": 21.1}, "r²SCAN against HSE06": {"on_each_member's_sign": {"agree": 3, "disagree": 0}, "on_each_pair's_order": {"agree": 2, "disagree": 0, "too_close_to_tell": 1}, "mean_difference": -0.2, "mean_absolute_difference_as_percent_of_the_mean_size": 2.1, "mean_absolute_difference_in_changes_between_members_as_percent_of_their_mean_size": 15.8}}}]}